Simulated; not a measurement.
{"formula": "La2(SeO4)3", "space_group": "R-3c", "property": "infrared spectrum", "method": {"name": "r²SCAN, from the harmonic vibrations at Γ and the Born charges", "program": "dft", "known_error": "In our tests of r²SCAN on 200 measured infrared and Raman lines of 41 crystals, half of the frequencies were within 1.6% and nine in ten within 7%, soft ones worst, but no intensity was compared with a measurement."}, "notes": ["By symmetry, the optical modes are 8A1g + 17Eg, seen in Raman spectra alone; 8A2u + 16Eu, seen in infrared spectra alone; and 8A1u + 9A2g, seen in neither.", "Only a few kinds of bond are examined in naming a mode's motion, so it may also stretch others.", "The lines are at their harmonic, transverse frequencies. Stability away from Γ wasn't calculated. Intensities are areas, averaged over directions and for a mole of the formula as it's written. A relative one has the largest as 100, and is null where symmetry forbids the line. Brackets give the direction of the field that is absorbed. Only the main shares of the kinetic energy are given.", "The remaining notes are on the crystal's structure and ground state.", "The gap in r²SCAN is typically 20 to 30% too narrow, by our tests."], "caution": "Some of these results are doubtful; see the notes after them.", "structure": {"cell": {"a": 10.018, "c": 25.854}, "sites": [["La", "12c", 0, 0, 0.1426], ["Se", "18e", 0.2806, 0, 0.25], ["O", "36f", 0.0338, 0.2161, 0.9065], ["O", "36f", 0.0323, 0.2033, 0.1992]], "relaxed_in": "r²SCAN", "starting_structure": "a guess, made by putting other elements into another crystal's structure, and relaxing or resizing it with learned potentials"}, "values": {"infrared_active_lines": 24, "strongest_line_cm-1": 857, "its_intensity_km_per_mol": 5924, "total_intensity_km_per_mol": 11810, "highest_polar_longitudinal_frequency_cm-1": 976, "lines": [{"frequency_cm-1": 7, "symmetry": "A2g", "relative_intensity": null, "raman_active": false, "kinetic_energy": "O 97%", "motion": "turns SeO₄ groups"}, {"frequency_cm-1": 10, "symmetry": "Eg", "relative_intensity": null, "raman_active": true, "kinetic_energy": "O 90%", "motion": "turns SeO₄ groups"}, {"frequency_cm-1": 46, "symmetry": "Eu (⊥ c)", "relative_intensity": 0, "raman_active": false, "kinetic_energy": "O 79%, Se 20%", "motion": "turns SeO₄ groups"}, {"frequency_cm-1": 55, "symmetry": "A2g", "relative_intensity": null, "raman_active": false, "kinetic_energy": "Se 46%, O 34%, La 19%", "motion": "shifts SeO₄ groups"}, {"frequency_cm-1": 55, "symmetry": "Eg", "relative_intensity": null, "raman_active": true, "kinetic_energy": "O 83%", "motion": "turns SeO₄ groups"}, {"frequency_cm-1": 58, "symmetry": "Eg", "relative_intensity": null, "raman_active": true, "kinetic_energy": "La 37%, Se 35%, O 29%", "motion": "shifts SeO₄ groups"}, {"frequency_cm-1": 58, "symmetry": "A1g", "relative_intensity": null, "raman_active": true, "kinetic_energy": "La 52%, O 40%"}, {"frequency_cm-1": 61, "symmetry": "A1g", "relative_intensity": null, "raman_active": true, "kinetic_energy": "O 67%, Se 28%"}, {"frequency_cm-1": 67, "symmetry": "A2u (∥ c)", "relative_intensity": 0, "raman_active": false, "kinetic_energy": "O 87%", "motion": "turns SeO₄ groups"}, {"frequency_cm-1": 69, "symmetry": "Eg", "relative_intensity": null, "raman_active": true, "kinetic_energy": "Se 44%, O 38%, La 18%", "motion": "shifts SeO₄ groups"}, {"frequency_cm-1": 70, "symmetry": "A1u", "relative_intensity": null, "raman_active": false, "kinetic_energy": "O 78%, Se 17%", "motion": "turns SeO₄ groups"}, {"frequency_cm-1": 73, "symmetry": "Eu (⊥ c)", "relative_intensity": 0, "raman_active": false, "kinetic_energy": "Se 39%, O 37%, La 23%", "motion": "shifts SeO₄ groups"}, {"frequency_cm-1": 85, "symmetry": "A2u (∥ c)", "relative_intensity": 0, "raman_active": false, "kinetic_energy": "O 57%, Se 38%", "motion": "shifts SeO₄ groups"}, {"frequency_cm-1": 92, "symmetry": "Eg", "relative_intensity": null, "raman_active": true, "kinetic_energy": "O 84%", "motion": "turns SeO₄ groups"}, {"frequency_cm-1": 95, "symmetry": "Eu (⊥ c)", "relative_intensity": 0, "raman_active": false, "kinetic_energy": "O 94%", "motion": "turns SeO₄ groups"}, {"frequency_cm-1": 99, "symmetry": "A2g", "relative_intensity": null, "raman_active": false, "kinetic_energy": "O 81%, Se 19%", "motion": "turns SeO₄ groups"}, {"frequency_cm-1": 110, "symmetry": "Eu (⊥ c)", "relative_intensity": 0, "raman_active": false, "kinetic_energy": "O 85%", "motion": "turns SeO₄ groups"}, {"frequency_cm-1": 118, "symmetry": "A2u (∥ c)", "relative_intensity": 1, "raman_active": false, "kinetic_energy": "O 79%, La 16%", "motion": "turns SeO₄ groups"}, {"frequency_cm-1": 130, "symmetry": "A2g", "relative_intensity": null, "raman_active": false, "kinetic_energy": "La 76%, O 19%"}, {"frequency_cm-1": 139, "symmetry": "Eu (⊥ c)", "relative_intensity": 1, "raman_active": false, "kinetic_energy": "La 73%, O 23%"}, {"frequency_cm-1": 156, "symmetry": "Eg", "relative_intensity": null, "raman_active": true, "kinetic_energy": "O 52%, La 25%, Se 23%"}, {"frequency_cm-1": 162, "symmetry": "A1u", "relative_intensity": null, "raman_active": false, "kinetic_energy": "La 81%, O 17%"}, {"frequency_cm-1": 162, "symmetry": "Eu (⊥ c)", "relative_intensity": 0, "raman_active": false, "kinetic_energy": "O 66%, Se 29%", "motion": "shifts SeO₄ groups"}, {"frequency_cm-1": 163, "symmetry": "Eg", "relative_intensity": null, "raman_active": true, "kinetic_energy": "La 63%, O 32%"}, {"frequency_cm-1": 183, "symmetry": "A1g", "relative_intensity": null, "raman_active": true, "kinetic_energy": "O 47%, La 40%"}, {"frequency_cm-1": 186, "symmetry": "Eu (⊥ c)", "relative_intensity": 22, "raman_active": false, "kinetic_energy": "O 48%, La 40%"}, {"frequency_cm-1": 190, "symmetry": "A2u (∥ c)", "relative_intensity": 11, "raman_active": false, "kinetic_energy": "O 55%, La 35%"}, {"frequency_cm-1": 192, "symmetry": "A1u", "relative_intensity": null, "raman_active": false, "kinetic_energy": "O 56%, Se 34%", "motion": "shifts SeO₄ groups"}, {"frequency_cm-1": 192, "symmetry": "Eg", "relative_intensity": null, "raman_active": true, "kinetic_energy": "O 48%, La 36%, Se 16%"}, {"frequency_cm-1": 210, "symmetry": "A2g", "relative_intensity": null, "raman_active": false, "kinetic_energy": "O 64%, Se 36%", "motion": "shifts SeO₄ groups"}, {"frequency_cm-1": 300, "symmetry": "Eu (⊥ c)", "relative_intensity": 1, "raman_active": false, "kinetic_energy": "O 99%", "motion": "bends SeO₄ groups"}, {"frequency_cm-1": 313, "symmetry": "Eg", "relative_intensity": null, "raman_active": true, "kinetic_energy": "O 99%", "motion": "bends SeO₄ groups"}, {"frequency_cm-1": 318, "symmetry": "A1u", "relative_intensity": null, "raman_active": false, "kinetic_energy": "O 97%", "motion": "bends SeO₄ groups"}, {"frequency_cm-1": 320, "symmetry": "Eu (⊥ c)", "relative_intensity": 0, "raman_active": false, "kinetic_energy": "O 99%", "motion": "bends SeO₄ groups"}, {"frequency_cm-1": 321, "symmetry": "A1g", "relative_intensity": null, "raman_active": true, "kinetic_energy": "O 99%", "motion": "bends SeO₄ groups"}, {"frequency_cm-1": 322, "symmetry": "A1g", "relative_intensity": null, "raman_active": true, "kinetic_energy": "O 98%", "motion": "bends SeO₄ groups"}, {"frequency_cm-1": 323, "symmetry": "A1u", "relative_intensity": null, "raman_active": false, "kinetic_energy": "O 97%", "motion": "bends SeO₄ groups"}, {"frequency_cm-1": 326, "symmetry": "Eg", "relative_intensity": null, "raman_active": true, "kinetic_energy": "O 99%", "motion": "bends SeO₄ groups"}, {"frequency_cm-1": 376, "symmetry": "A2u (∥ c)", "relative_intensity": 2, "raman_active": false, "kinetic_energy": "O 62%, Se 36%", "motion": "bends SeO₄ groups"}, {"frequency_cm-1": 377, "symmetry": "Eu (⊥ c)", "relative_intensity": 2, "raman_active": false, "kinetic_energy": "O 64%, Se 35%", "motion": "bends SeO₄ groups"}, {"frequency_cm-1": 383, "symmetry": "Eg", "relative_intensity": null, "raman_active": true, "kinetic_energy": "O 67%, Se 33%", "motion": "bends SeO₄ groups"}, {"frequency_cm-1": 390, "symmetry": "Eu (⊥ c)", "relative_intensity": 3, "raman_active": false, "kinetic_energy": "O 66%, Se 32%", "motion": "bends SeO₄ groups"}, {"frequency_cm-1": 391, "symmetry": "A2g", "relative_intensity": null, "raman_active": false, "kinetic_energy": "O 71%, Se 29%", "motion": "bends SeO₄ groups"}, {"frequency_cm-1": 402, "symmetry": "A1u", "relative_intensity": null, "raman_active": false, "kinetic_energy": "O 73%, Se 27%", "motion": "bends SeO₄ groups"}, {"frequency_cm-1": 406, "symmetry": "Eg", "relative_intensity": null, "raman_active": true, "kinetic_energy": "O 69%, Se 28%", "motion": "bends SeO₄ groups"}, {"frequency_cm-1": 406, "symmetry": "A1g", "relative_intensity": null, "raman_active": true, "kinetic_energy": "O 70%, Se 28%", "motion": "bends SeO₄ groups"}, {"frequency_cm-1": 422, "symmetry": "A2u (∥ c)", "relative_intensity": 2, "raman_active": false, "kinetic_energy": "O 70%, Se 30%", "motion": "bends SeO₄ groups"}, {"frequency_cm-1": 425, "symmetry": "Eg", "relative_intensity": null, "raman_active": true, "kinetic_energy": "O 71%, Se 28%", "motion": "bends SeO₄ groups"}, {"frequency_cm-1": 438, "symmetry": "Eu (⊥ c)", "relative_intensity": 0, "raman_active": false, "kinetic_energy": "O 73%, Se 25%", "motion": "bends SeO₄ groups"}, {"frequency_cm-1": 440, "symmetry": "A2g", "relative_intensity": null, "raman_active": false, "kinetic_energy": "O 73%, Se 24%", "motion": "bends SeO₄ groups"}, {"frequency_cm-1": 857, "symmetry": "Eg", "relative_intensity": null, "raman_active": true, "kinetic_energy": "O 81%, Se 19%", "motion": "stretches Se–O antisymmetrically"}, {"frequency_cm-1": 857, "symmetry": "Eu (⊥ c)", "relative_intensity": 100, "raman_active": false, "kinetic_energy": "O 80%, Se 20%", "motion": "stretches Se–O antisymmetrically"}, {"frequency_cm-1": 858, "symmetry": "Eu (⊥ c)", "relative_intensity": 5, "raman_active": false, "kinetic_energy": "O 81%, Se 19%", "motion": "stretches Se–O antisymmetrically"}, {"frequency_cm-1": 858, "symmetry": "A2u (∥ c)", "relative_intensity": 44, "raman_active": false, "kinetic_energy": "O 80%, Se 20%", "motion": "stretches Se–O antisymmetrically"}, {"frequency_cm-1": 860, "symmetry": "Eg", "relative_intensity": null, "raman_active": true, "kinetic_energy": "O 80%, Se 20%", "motion": "stretches Se–O antisymmetrically"}, {"frequency_cm-1": 864, "symmetry": "A1g", "relative_intensity": null, "raman_active": true, "kinetic_energy": "O 79%, Se 21%", "motion": "stretches Se–O antisymmetrically"}, {"frequency_cm-1": 864, "symmetry": "Eg", "relative_intensity": null, "raman_active": true, "kinetic_energy": "O 79%, Se 21%", "motion": "stretches Se–O antisymmetrically"}, {"frequency_cm-1": 866, "symmetry": "Eu (⊥ c)", "relative_intensity": 0, "raman_active": false, "kinetic_energy": "O 79%, Se 21%", "motion": "stretches Se–O antisymmetrically"}, {"frequency_cm-1": 867, "symmetry": "A2g", "relative_intensity": null, "raman_active": false, "kinetic_energy": "O 79%, Se 21%", "motion": "stretches Se–O antisymmetrically"}, {"frequency_cm-1": 905, "symmetry": "Eu (⊥ c)", "relative_intensity": 0, "raman_active": false, "kinetic_energy": "O 100%", "motion": "stretches Se–O symmetrically"}, {"frequency_cm-1": 905, "symmetry": "Eg", "relative_intensity": null, "raman_active": true, "kinetic_energy": "O 100%", "motion": "stretches Se–O symmetrically"}, {"frequency_cm-1": 905, "symmetry": "A1u", "relative_intensity": null, "raman_active": false, "kinetic_energy": "O 100%", "motion": "stretches Se–O symmetrically"}, {"frequency_cm-1": 915, "symmetry": "A1g", "relative_intensity": null, "raman_active": true, "kinetic_energy": "O 100%", "motion": "stretches Se–O symmetrically"}, {"frequency_cm-1": 958, "symmetry": "A2u (∥ c)", "relative_intensity": 3, "raman_active": false, "kinetic_energy": "O 82%, Se 18%", "motion": "stretches Se–O antisymmetrically"}, {"frequency_cm-1": 970, "symmetry": "A1u", "relative_intensity": null, "raman_active": false, "kinetic_energy": "O 82%, Se 18%", "motion": "stretches Se–O antisymmetrically"}, {"frequency_cm-1": 971, "symmetry": "A2g", "relative_intensity": null, "raman_active": false, "kinetic_energy": "O 81%, Se 19%", "motion": "stretches Se–O antisymmetrically"}]}, "ground_state": {"method": "r²SCAN", "program": "dft", "energy_above_hull_meV_per_atom": 31, "magnetic_order": "none"}, "notes_on_the_results": {"notes": ["The Born charges, as means over directions and each element's atoms, are 4.56 for La, 3.82 for Se and −1.71 for O. A line's dipole needn't follow from the mean Born charges, since their principal values run from −3.53 to −0.83 for O.", "The lowest vibration at Γ, at 7 cm⁻¹, is too near zero to tell whether the crystal would distort.", "The remaining notes are on the crystal's structure and ground state.", "The crystal lies 31 meV per atom above another structure of this formula, one built by analogy with a form of Pr₂S₃O₁₂, in space group C2/c."]}, "run_times": {"this_property": ["r²SCAN DFPT Γ-point phonons, permittivity and Born charges with their ground state (34 atoms, 16 k-points, further k-points of its own for the field's response): 1.8 min on 16 vCPUs (AMD EPYC)."]}}